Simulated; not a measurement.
{"film": "amorphous In–Ga oxide (In:Ga = 1:1)", "defect": "an oxygen vacancy", "series": "Oxygen vacancies in amorphous In–Ga oxide (In:Ga = 1:1), from site to site", "method": "Plane-wave PAW DFT in our DFT code, at the one k-point (¼, ¼, ¼) and at the film's own fixed lattice. r²SCAN found the structures, with the middle of a smooth cutoff at 330 eV in the searches and then at 540 eV. HSE06, DD-PBE0 and HISS are single points at those structures, at 510 eV. DD-PBE0 has 1/ε∞ = 0.275 of exact exchange, by the film's calculated ε∞, and HISS is a double range-separated hybrid. An even number of electrons was relaxed without spin, and then tested for a lower magnetic state in r²SCAN, but in the hybrids only at saddles with a narrow gap. \"HSE06, relaxed\" is no single point, but has each structure converged again in HSE06. At each charge DFT relaxed starting structures about the site, and for a full shell that stayed there a learned potential proposed more. The lowest form at the site was taken, which needn't be the lowest in the cell. Where hops were searched, it then settled, step by step, into any lower minimum that it reaches with its electrons kept, either over less than 0.2 eV or, if that minimum is no hop away, by a way no higher than its lowest hop. Values are for the settled form unless they say otherwise. A vacancy lies at that O site of the perfect film which is left over when all O are matched to those by the least movement, so it can move while trapped electrons stay on some of the same metals. An ionised one often settles at another site, and its main level then includes that move. Annealing, which wasn't done, would let an ionised one find lower sites and the glass close up further about it, and so raise its levels. A hop moves an O or H by over 1.5 Å to another site, or changes what an H is bonded to. It keeps any trapped electrons at every minimum and saddle on its way, and in r²SCAN has a barrier back of at least 0.15 eV. Its barrier is r²SCAN's highest saddle over the start, with no zero-point energy or correction for images. Where it has several, those within 0.1 eV of that one were tested too, and some lower ones, as where its prefactor is large. Its rate adds the waiting time over any of them that lengthens the wait by a quarter or more in some method. An untested one may still be the slowest. A rate is along that one way, and counts no time in any minimum but the start. A hop's end may fall further. A single hop may be undone, so these aren't the activation energies of diffusion. Climbing-image nudged elastic bands (NEBs) ran towards the likeliest neighbouring minima. A saddle was sought at each hump, and any that converged was relaxed down both sides, until saddles, or NEBs with no hump, joined the two ends, or a few rounds had run. The lowest hops found are given, with each sort of end in turn. Rates are from harmonic transition-state theory with quantum modes and no thermal expansion, times Skodje and Truhlar's tunnelling factor for a parabolic barrier. A prefactor is one saddle's rate divided by exp(−barrier/kT), so it includes the zero-point energy, which the barrier leaves out. Every method's rate has r²SCAN's prefactor, in which any other mode within 15 cm⁻¹ of zero counts as 15. The modes are the whole cell's, at the lower cutoff. Structures and charges are r²SCAN's. In, Ga and Zn count as bonded to O within 2.65, 2.35 and 2.5 Å, and to H within 2.45, 2.2 and 2.25. A bond to O is broken or made if it passes that by 0.15 Å on both sides. Coordinates are in Å from the O, the vacant site, the H or the middle of two H.", "film's_making": "The film is modelled by 8 cubic, periodic and stoichiometric cells of 180 atoms, with no surface and no hydrogen of their own. A learned potential cooled each from a melt, at 10 K/ps from 1,900 to 700 K, at no pressure. r²SCAN relaxed the cells to zero pressure, though a cube keeps a shear stress of about 1 GPa, and aged them: it put a vacancy (neutral, and +2) or a proton at each O, or a hydride beside each metal atom, relaxed, undid that and relaxed again, and kept any form that was over 0.04 eV lower with no O–O or metal–metal bond. A wider search can still find lower ones. A sputtered or ALD film isn't made so, and its structure may differ.", "known_errors": "At 34 sites r²SCAN's search was repeated with twice the effort and another seed. Of their 50 lowest barriers, 37 stayed within 0.05 eV. The rest moved by a median of 24%, and three several-fold, mostly as the defect began in another form. At the full cutoff and with opposite finite differences, 12 hops' r²SCAN prefactors moved by 0.08 of a decade (root mean square; 20%), but the harmonic approximation itself wasn't tested. Converged again in cells eight times as large, in r²SCAN at the lower cutoff, 61 barriers moved by 0.10 eV (root mean square; 12% of their mean), and most where the defect rearranges the film widely. Nine more had saddles whose filled level lay over r²SCAN's conduction edge or within 0.3 eV of it, and at least four of those ionised. Even with their electrons kept at the defect, the nine fell by 25% on average (17% in HSE06 at those structures), and two by over 75%. At the same structures, 31 r²SCAN barriers differed in VASP by 0.05 eV (root mean square; 6%). Against the RPA at the same structures, 36 barriers of defects with H were on average 12% lower in r²SCAN, and 7 to 8% in HSE06 and DD-PBE0, while HISS's scattered by 12%. For 24 of bare vacancies, the root mean square difference was 5% in HSE06 and DD-PBE0, 10% in r²SCAN and 14% in HISS. ", "lab_check": "We found no measured barrier or rate that is known to be this defect's, so these values are unchecked. Models of films' anneals and transistors' drift that were built on like calculations have missed their tests against measurements.", "cell": {"atoms": "In36 Ga36 O108", "side_Å": 13.21, "film's_density_g/cm³": 6.02}, "site": "cell 2, site 105 (InGa2), an O that was chosen at random, apart from its cell's others, but its defect then led to a lower form of the cell, in which it needn't be a typical one", "charges": [{"charge": "+2", "start": {"vacant_O_site_in_the_perfect_film,_which_isn't_the_chosen_one": {"its_metals_(and_how_many_O_each_has)": "Ga at 1.94 Å (5 O), Ga at 1.98 Å (5 O), In at 2.18 Å (5 O)", "Bader_charge_e": -1.31, "electron's_potential_energy_over_the_mean_at_O_eV": 0.25}}, "search": "22 relaxations at neighbouring places, 36 NEBs and 37 saddles", "hops": [{"hop": "the vacancy moves", "saddles_on_the_way": 2, "at_the_highest": "a rearrangement on the way", "film's_change": {"furthest_move": "O by 2.52 Å", "move_over_0.5_Å": "7 O, 1 In and 1 Ga", "bonds_broken": "4 In–O and 3 Ga–O", "bonds_made": "3 In–O and 3 Ga–O"}, "saddle": {"its_unstable_mode_moves_most": "O", "moving_O's_metals": "Ga at 1.93 Å (5 O), Ga at 2.06 Å (5 O), In at 2.08 Å (4 O)", "atoms_within_3.5_Å_of_the_moving_O_xyz": "O 0.00 0.00 0.00; Ga 0.07 1.27 -1.44; Ga 0.85 1.26 1.39; In -1.69 -0.45 1.13; O 1.69 1.84 -0.23; Ga 2.10 -1.40 0.47; O -0.92 1.28 2.11; O 1.13 -2.43 -0.86; O 2.02 -0.13 1.95; O -1.85 1.28 -1.79; O 0.77 0.19 -2.87; Ga 0.86 -1.67 -2.54; O 3.26 -0.59 -0.73; O -1.79 -2.91 0.00; O 1.37 -2.64 1.76; O -3.44 0.24 0.33", "imaginary_wavenumber_cm⁻¹": 62}, "end": {"metals_about_the_emptied_site": "In2Ga"}, "end_over_the_start_eV": {"r²SCAN": 1.02, "HSE06": 1.09, "DD-PBE0": 1.1, "HISS": 1.18, "HSE06, relaxed": 1.09}, "barrier_eV": {"r²SCAN": 1.18, "HSE06": 1.26, "DD-PBE0": 1.29, "HISS": 1.42, "HSE06, relaxed": 1.26}, "barrier's_range_across_methods": {"eV": 0.25, "percent_of_their_mean": 19}, "zero-point_change_eV": -0.03, "rates": {"100 °C": {"prefactor_THz": 14.0, "log10_of_the_rate_per_second": {"r²SCAN": -2.8, "HSE06": -3.9, "DD-PBE0": -4.2, "HISS": -6.1, "HSE06, relaxed": -3.9}, "range_in_decades": 3.3}, "250 °C": {"prefactor_THz": 12.0, "log10_of_the_rate_per_second": {"r²SCAN": 1.7, "HSE06": 0.9, "DD-PBE0": 0.7, "HISS": -0.6, "HSE06, relaxed": 0.9}, "range_in_decades": 2.4}, "400 °C": {"prefactor_THz": 12.0, "log10_of_the_rate_per_second": {"r²SCAN": 4.3, "HSE06": 3.6, "DD-PBE0": 3.4, "HISS": 2.4, "HSE06, relaxed": 3.6}, "range_in_decades": 1.8}}}, {"hop": "the vacancy moves", "saddles_on_the_way": 1, "film's_change": {"furthest_move": "O by 2.57 Å", "move_over_0.5_Å": "7 O, 1 In and 2 Ga", "bonds_broken": "3 In–O and 3 Ga–O", "bonds_made": "4 In–O and 2 Ga–O"}, "saddle": {"its_unstable_mode_moves_most": "O", "moving_O's_metals": "Ga at 1.79 Å (4 O), In at 2.00 Å (5 O)", "atoms_within_3.5_Å_of_the_moving_O_xyz": "O 0.00 0.00 0.00; Ga -0.53 -1.65 -0.43; In 1.73 0.98 -0.25; O 0.13 -2.66 0.96; O -2.39 -1.52 -0.71; Ga 0.21 -1.55 2.47; O 1.33 2.05 1.64; O 2.18 -0.06 -2.26; O -1.59 -1.30 2.40; O -1.13 0.01 -2.97; O -0.59 2.95 -1.10; Ga -1.04 1.78 -2.47; O 0.21 -2.58 -1.93"}, "end": {"metals_about_the_emptied_site": "InGa2"}, "end_over_the_start_eV": {"r²SCAN": 0.49, "HSE06": 0.41, "DD-PBE0": 0.4, "HISS": 0.31, "HSE06, relaxed": 0.41}, "barrier_eV": {"r²SCAN": 1.28, "HSE06": 1.27, "DD-PBE0": 1.27, "HISS": 1.33, "HSE06, relaxed": 1.28}, "barrier's_range_across_methods": {"eV": 0.06, "percent_of_their_mean": 5}, "notes": ["It has no rates, as the start or the saddle has another imaginary mode, or the saddle none."]}, {"hop": "the vacancy moves", "saddles_on_the_way": 3, "film's_change": {"furthest_move": "O by 2.60 Å", "move_over_0.5_Å": "4 O, 1 In and 2 Ga", "bonds_broken": "5 In–O and 3 Ga–O", "bonds_made": "2 In–O and 4 Ga–O"}, "saddle": {"its_unstable_mode_moves_most": "O", "moving_O's_metals": "Ga at 1.80 Å (4 O), Ga at 1.84 Å (4 O)", "atoms_within_3.5_Å_of_the_moving_O_xyz": "O 0.00 0.00 0.00; Ga 0.35 -1.28 -1.21; Ga 0.18 1.81 -0.27; In -2.42 0.36 -1.12; O -1.62 2.16 -0.59; O -1.39 -1.49 -1.88; O 1.18 2.12 -1.80; In 2.56 -1.36 0.97; O 1.55 -2.56 -0.66; O 0.85 2.77 1.16; O 2.16 0.09 2.27; O 1.10 -0.92 -2.87; O -1.55 0.94 2.78; In -2.37 -1.00 2.21", "imaginary_wavenumber_cm⁻¹": 100}, "end": {"metals_about_the_emptied_site": "InGa2"}, "end_over_the_start_eV": {"r²SCAN": 1.22, "HSE06": 1.26, "DD-PBE0": 1.28, "HISS": 1.35, "HSE06, relaxed": 1.26}, "barrier_eV": {"r²SCAN": 1.43, "HSE06": 1.48, "DD-PBE0": 1.51, "HISS": 1.61}, "barrier's_range_across_methods": {"eV": 0.18, "percent_of_their_mean": 12}, "zero-point_change_eV": -0.03, "other_saddles_that_slow_it": [{"over_r²SCAN's_highest_eV": {"r²SCAN": -0.08, "HSE06": -0.11, "DD-PBE0": -0.11, "HISS": -0.13}, "imaginary_wavenumber_cm⁻¹": 109, "zero-point_change_eV": -0.03, "prefactor_THz": {"100 °C": 140.0, "250 °C": 140.0, "400 °C": 140.0}}], "rates": {"100 °C": {"prefactor_THz": 200.0, "log10_of_the_rate_per_second": {"r²SCAN": -5.0, "HSE06": -5.7, "DD-PBE0": -6.1, "HISS": -7.4}, "range_in_decades": 2.4}, "250 °C": {"prefactor_THz": 210.0, "log10_of_the_rate_per_second": {"r²SCAN": 0.5, "HSE06": 0.0, "DD-PBE0": -0.3, "HISS": -1.2}, "range_in_decades": 1.7}, "400 °C": {"prefactor_THz": 210.0, "log10_of_the_rate_per_second": {"r²SCAN": 3.5, "HSE06": 3.1, "DD-PBE0": 2.9, "HISS": 2.2}, "range_in_decades": 1.3}}, "notes": ["At the saddle, a run in relaxed HSE06 failed.", "Its rates count the other saddle given too, while the barrier and the prefactor beside them are those of r²SCAN's highest alone. A height over it is from single points at both saddles, as the search left them, with spin tested only at a narrow gap."]}]}, {"charge": "0", "start": {"vacant_O_site_in_the_perfect_film": {"its_metals_(and_how_many_O_each_has)": "Ga at 1.85 Å (4 O), Ga at 1.89 Å (4 O), In at 2.23 Å (6 O)", "Bader_charge_e": -1.31, "electron's_potential_energy_over_the_mean_at_O_eV": -0.05}, "trapped_electrons": {"of_the_highest_filled_level": "Ga with 3 O has 22% (and gains 0.63 e), In with 4 O has 18% (and gains 0.56 e)", "closest_of_those_metals": "Ga–In at 2.55 Å, against 2.94 in the perfect film"}}, "search": "12 relaxations at neighbouring places, 15 NEBs and 19 saddles", "ionising": "It can give electrons to the conduction band. In r²SCAN the lowest such way found has its top 0.55 eV over the start. That is only an upper bound, and has no rate, since the band lies well over its true edge at this k-point. That way is lower than any hop that was found at this charge, so in r²SCAN it would probably ionise first.", "hops": [{"hop": "the vacancy moves", "saddles_on_the_way": 2, "at_the_highest": "a rearrangement on the way", "film's_change": {"furthest_move": "O by 3.83 Å", "move_over_0.5_Å": "1 O, 1 Ga and 1 In", "bonds_broken": "3 In–O and 1 Ga–O", "bonds_made": "2 In–O and 2 Ga–O"}, "saddle": {"its_unstable_mode_moves_most": "O", "moving_O's_metals": "Ga at 1.84 Å (3 O), Ga at 1.88 Å (4 O), In at 2.38 Å (4 O)", "atoms_within_3.5_Å_of_the_moving_O_xyz": "O 0.00 0.00 0.00; Ga 1.29 1.31 -0.01; Ga 0.64 -1.37 -1.11; In -2.14 0.20 -1.02; O -1.07 -1.38 -1.92; O 1.64 1.63 -1.75; O 0.85 2.67 1.10; In -2.12 -1.25 2.02; O -1.41 0.65 2.80; O 1.48 -2.95 -0.55; O 1.58 -1.22 -2.70; O -3.29 -0.31 0.61; O -1.66 -2.84 0.72", "imaginary_wavenumber_cm⁻¹": 186}, "end": {"trapped_electrons": {"of_the_highest_filled_level": "In with 3 O has 26% (and gains 0.69 e), In with 5 O has 15% (and gains 0.43 e)", "closest_of_those_metals": "In–In at 2.86 Å, against 3.42 in the perfect film"}, "metals_about_the_emptied_site": "In2Ga"}, "end_over_the_start_eV": {"r²SCAN": -1.1, "HSE06": -1.13, "DD-PBE0": -1.12, "HISS": -1.09, "HSE06, relaxed": -1.12}, "barrier_eV": {"r²SCAN": 1.62, "HSE06": 1.9, "DD-PBE0": 2.03, "HISS": 2.37, "HSE06, relaxed": 1.93}, "barrier's_range_across_methods": {"eV": 0.75, "percent_of_their_mean": 38}, "zero-point_change_eV": -0.08, "other_saddles_that_slow_it": [{"over_r²SCAN's_highest_eV": {"r²SCAN": -0.22, "HSE06": -0.5, "DD-PBE0": -0.63, "HISS": -0.9}, "imaginary_wavenumber_cm⁻¹": 121, "zero-point_change_eV": 0.01, "prefactor_THz": {"100 °C": 0.91, "250 °C": 1.0, "400 °C": 1.1}}], "rates": {"100 °C": {"prefactor_THz": 1800.0, "log10_of_the_rate_per_second": {"HSE06": -10.4, "DD-PBE0": -12.2, "HISS": -16.8, "HSE06, relaxed": -10.8}, "range_in_decades": 6.4}, "250 °C": {"prefactor_THz": 1400.0, "log10_of_the_rate_per_second": {"HSE06": -3.2, "DD-PBE0": -4.4, "HISS": -7.7, "HSE06, relaxed": -3.4}, "range_in_decades": 4.5}, "400 °C": {"prefactor_THz": 1300.0, "log10_of_the_rate_per_second": {"HSE06": 0.8, "DD-PBE0": -0.1, "HISS": -2.7, "HSE06, relaxed": 0.6}, "range_in_decades": 3.4}}, "notes": ["At the saddle, in r²SCAN, the highest filled level lies over the conduction edge or within 0.3 eV of it, so in a larger cell the band may take its electrons.", "At the saddle, in HSE06, DD-PBE0 and HISS, two electrons are unpaired, though the structure was found without spin.", "At the saddle, the program warns of gap_may_close in relaxed HSE06.", "Its prefactor is unusually large, as the modes are much softer at the saddle. The harmonic rate may be too high.", "Its rates count the other saddle given too, while the barrier and the prefactor beside them are those of r²SCAN's highest alone. A height over it is from single points at both saddles, as the search left them, with spin tested only at a narrow gap. Relaxed HSE06 takes HSE06's."]}], "notes": ["Its first way out only rearranged the O about it, while its electrons stayed on the same two metals. The search went on past such minima, and counted them as its own site."]}], "note_on_the_runs": "A run of rough relaxations has up to four, with the time of all and the steps of the longest.", "run_times": ["rough r²SCAN relaxations of a search, in our DFT code, 17 runs (179 atoms): 66 to 588 s each on 8 vCPUs (AMD EPYC, Intel Xeon).", "rough r²SCAN bands, with their saddles and descents, in our DFT code, 130 runs (179 atoms): 114 to 3,118 s each on 8 vCPUs (AMD EPYC, Intel Xeon).", "rough r²SCAN relaxations of a search, in our DFT code, 10 runs (179 atoms): 226 to 1,429 s each on 4 vCPUs (AMD EPYC, Intel Xeon).", "rough r²SCAN bands, with their saddles and descents, in our DFT code, 4 runs (179 atoms): 890 to 1,924 s each on 4 vCPUs (AMD EPYC).", "r²SCAN saddle search and single point, in our DFT code, 5 runs (179 atoms): 250 to 794 s each on 8 vCPUs (AMD EPYC, Intel Xeon).", "single points in HSE06, DD-PBE0, HISS, with the search for lower states, in our DFT code, 8 runs (179 atoms): 43 to 307 s each on one H100.", "HSE06 saddle search and single point, in our DFT code, 3 runs (179 atoms): 35 to 44 s each on one H100.", "r²SCAN relaxation and single point, in our DFT code, 4 runs (179 atoms): 223 to 730 s each on 8 vCPUs (AMD EPYC, Intel Xeon).", "HSE06 relaxation and single point, in our DFT code, 4 runs (179 atoms): 22 to 40 s each on one H100.", "the whole cell's rough r²SCAN force constants, by finite differences, in our DFT code, 8 runs (179 atoms): 206 to 278 s each on one H100.", "rough r²SCAN bands, with their saddles and descents, in our DFT code, 6 runs (179 atoms): 22 to 57 s each on one H100.", "single points in r²SCAN, HSE06, DD-PBE0, HISS, with the search for lower states, in our DFT code, 5 runs (179 atoms): 45 to 299 s each on one H100."]}